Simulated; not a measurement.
{"material": "Pnma NiSi(001) on R-3 TiNb₃O₆(11-20)", "family": "metals on semiconductors and insulators", "design": {"substrate": "TiNb3O6", "film": "NiSi", "fit": 1}, "method": "One abrupt interface between two stoichiometric slabs in vacuum, at 0 K, with the film strained to the substrate. Indices are on the axes of each space group's standard setting. Each crystal was relaxed beforehand in r²SCAN+rVV10 in VASP. The learned potential PET-MAD ranked its faces and endings, and with D3 chose the arrangement, and but for magnetic metals and some other magnets set the film's thinning and inner displacements and each slab's far face, which DFT holds as they are. r²SCAN+rVV10 in our DFT code (PAW, 480 eV, dipole correction) relaxed up to 6 Å on each side of the interface, and the same atoms of each slab alone, for up to three pairs of endings. The values are those of the pair with the highest work of separation less the cost of its two cuts, which is the potential's less what the bare slabs gain in DFT. Band edges are those of the unstrained bulk crystals in HSE06, plus any spin–orbit shift from r²SCAN in VASP, lined up by the atoms' potentials in each slab's middle, and followed to the interface along any field there.", "check_against_measurements": {"summary": "The barriers were compared with published measurements on 249 pairs, whatever face was measured and with a pair's two barriers related by its measured gap, and were 0.45 eV off for electrons and 0.53 for holes (root mean square), with the largest misses on wide gaps. Their differences between two substrates under one metal beat predicting none, though for electrons only narrowly without the gaps of over 5 eV, but those between two metals on one substrate didn't: they were 0.44 eV off against 0.38, though 70% of those measured at 0.2 eV or more had the right sign. The works were compared with those of 62 pairs, mostly from liquid drops on ceramics or glass and then raised by 28% (the median by which the solid metals' calculated surface energies exceed their liquids' measured surface tensions), and were 0.76 J/m² too high on average, most of all on nitrides, SiC and diamond, and their differences were worse than predicting none (1.04 against 0.54 J/m²). The dipole is unchecked. Where two metals' barriers were calculated to differ by 0.65 eV or more, the measured difference was typically a third of that, so a ranking of metals is the calculation's, and may not hold in real contacts. The 25 electron barriers that were calculated at 0.6 eV or less, with 1.5 eV or more for holes, were 0.5 eV too low on average. About a fifth of the library was added after this comparison: most of its magnets, ordered alloys and semimetals, every crystal of over 24 atoms, and those with Pr, Nd or a noble gas. Eleven electron barriers with those metals, seven of them Cr's, were then 0.77 eV off, or 0.43 without Cr on BN, which was 2.2 eV too low. Three more were stopped unfinished.", "properties": {"electron barrier": {"bar": "missed, with an error in a change of substrate of 0.63 eV, against a bar of 0.40 and 1.31 for predicting no change", "least_change_taken_as_resolved": "0.65 eV"}, "hole barrier": {"bar": "missed, with an error in a change of substrate of 0.80 eV, against a bar of 0.40 and 1.71 for predicting no change", "least_change_taken_as_resolved": "0.8 eV"}}, "failed": {"a barrier's change between two metals on one substrate": "an error of 0.44 eV, against a bar of 0.40 and 0.38 for predicting no change", "work of separation": "an error in a change of 1.04 J/m², against a bar of 0.45 and 0.54 for predicting no change"}}, "known_limit": "Against measurements of liquid metals on crystals with a gap, this method's works of separation did worse than predicting no change. They are those of ideal, clean faces, and can be many times the measured ones, above all on diamond, SiC and nitrides.", "warnings": ["Nothing tests how far the two crystals would react in time, or whether this interface could be grown. Other faces, endings or oxygen contents can give very different values."], "caution": "Some of these results are doubtful; see the notes after them.", "substrate": {"formula": "TiNb3O6", "space_group": "R-3", "lattice_lengths_A": [7.904, 7.904, 14.392], "face": "(11-20)", "cells_in_the_ending": 1, "outer_planes_before_relaxing": "O, O at 0.3 Å, NbO at 1.1 Å, Nb₂O at 1.9 Å (the cut goes through a plane of NbO₃, and leaves it partly filled, with O)", "on_the_relaxed_bare_face": "each element's outermost atom lies at a depth of 0.0 Å for O, 0.9 Å for Nb and 2.7 Å for Ti", "hse06_gap_eV": 1.35, "r2scan_rvv10_gap_without_spin_orbit_coupling_eV": 0.72, "spin_orbit_coupling_included": true, "bare_ionisation_energy_eV": 5.55, "bare_electron_affinity_eV": 4.2}, "film": {"formula": "NiSi", "space_group": "Pnma", "lattice_lengths_A": [5.109, 3.329, 5.567], "face": "(001)", "cells_in_the_ending": 1, "outer_planes_before_relaxing": "Si, Ni at 0.6 Å, Ni at 1.3 Å, Si at 1.9 Å", "on_the_relaxed_bare_face": "each element's outermost atom lies at a depth of 0.0 Å for Si and 0.7 Å for Ni", "note": "The lattice lengths are the unstrained crystal's, and the bare levels the strained film's.", "bare_work_function_eV": 4.66}, "fit": "4 cells of NiSi(001) on 1 of TiNb₃O₆(11-20), with [010] along [1-10-1], in 65.7 Å² and 200 atoms; the film is strained by +1.0% and −4.4% in the plane and +2.3% along its normal", "values": {"electron_barrier_eV": 0.43, "hole_barrier_eV": 0.92, "work_of_separation_J_per_m2": 1.13, "shortest_distance_across_A": 1.69, "interface_dipole_eV": 0.04}, "standard_errors": {"electron_barrier_eV": 0.2, "hole_barrier_eV": 0.2, "interface_dipole_eV": 0.2}, "definitions": {"electron_barrier_eV": "The substrate's conduction edge less the Fermi level.", "hole_barrier_eV": "The Fermi level less the substrate's valence edge.", "work_of_separation_J_per_m2": "The energy to part the interface into two relaxed slabs, with the film still strained.", "shortest_distance_across_A": "The shortest distance between an atom of the substrate and one of the film.", "interface_dipole_eV": "How far joining raises the film's levels against the substrate's, from where a common vacuum level puts them.", "standard_errors": "Rough allowances for tied endings, a field in a slab, charge in r²SCAN's bands or a semimetal's gap on the k-mesh. They aren't statistical, and leave out the method's own error."}, "search": ["the learned potential PET-MAD, with D3's dispersion, relaxed 32 placings, and has a work of separation of 1.30 J/m² for this one", "TiNb₃O₆ ends, before relaxing and in one cell of its face, in O, O at 0.3 Å, NbO at 1.1 Å, Nb₂O at 1.9 Å (the cut goes through a plane of NbO₃, and leaves it partly filled, with O)", "NiSi ends, before relaxing and in one cell of its face, in Si, Ni at 0.6 Å, Ni at 1.3 Å, Si at 1.9 Å"], "other_endings": [], "bonding": "shortest distance across 1.69 Å (Si–O, the film's atom first); contacts within 1.17 times their covalent radii and 0.7 Å of both atoms' shortest: Si–O 4.6 per nm² at 1.69–1.77 Å, Ni–Nb 1.5 per nm² at 2.95 Å, Si–Nb 1.5 per nm² at 2.98 Å", "structure": {"cell_A": [[6.621, 0.0, 0.0], [-2.814, 9.919, 0.0], [0.0, 0.0, 53.76]], "symbols": "O O Nb O Nb O Nb O O Ti Ti O O Nb O Nb O O O Nb Nb O O O Nb O Nb O O Ti Ti O O Nb O Nb O O O Nb Nb O O O Nb O Nb O O Ti Ti O O Nb O Nb O O O Nb Nb O O O Nb O Nb O O Ti Ti O O Nb O Nb O O O Nb Nb O O O Nb O Nb O O Ti Ti O O Nb O Nb O O O Nb Nb O O O Nb O Nb O O Ti Ti O O Nb O Nb O Nb O O Si Ni Ni Si Si Ni Ni Si Si Ni Ni Si Si Ni Ni Si Si Ni Ni Si Si Ni Ni Si Si Ni Ni Si Si Ni Ni Si Si Ni Ni Si Si Ni Ni Si Si Ni Ni Si Si Ni Ni Si Si Ni Ni Si Si Ni Ni Si Si Ni Ni Si Si Ni Ni Si Si Ni Ni Si Si Ni Ni Si Si Ni Ni Si Si Ni Ni Si", "substrate_atoms": 120, "positions_from_the_learned_potential_A": [[2.51, 0.91, 7.39], [1.62, 8.69, 7.66], [-0.18, 9.09, 8.27], [5.28, 1.69, 8.56], [3.21, 1.74, 8.98], [-2.18, 9.15, 9.03], [2.32, 9.61, 9.2], [-0.49, 7.22, 9.36], [1.32, 2.23, 9.65], [4.43, 7.4, 10.19], [-0.49, 2.44, 10.12], [2.55, 7.8, 10.24], [4.14, 2.78, 10.61], [1.52, 0.35, 10.63], [6.0, 0.8, 11.0], [0.63, 8.17, 10.87], [4.38, 5.82, 11.19], [-1.42, 8.4, 11.58], [-0.23, 3.73, 11.5], [3.98, 0.87, 11.61], [4.49, 4.09, 12.3], [2.09, 1.29, 12.35], [0.54, 6.53, 12.4], [1.3, 9.05, 12.67], [-1.51, 6.7, 13.01], [2.55, 4.13, 12.99], [0.43, 4.65, 13.23], [4.38, 2.22, 13.33], [3.19, 7.09, 13.58], [2.36, 2.25, 13.93], [1.44, 7.67, 13.93], [0.61, 2.82, 14.28], [-0.58, 7.71, 14.53], [3.38, 5.27, 14.62], [1.25, 5.79, 14.86], [5.33, 3.22, 14.88], [2.5, 0.84, 15.16], [3.27, 3.38, 15.46], [1.72, 8.64, 15.51], [-0.7, 5.84, 15.57], [-0.21, 9.04, 16.25], [3.99, 6.24, 16.3], [5.25, 1.58, 16.35], [-0.6, 4.12, 16.65], [3.2, 1.74, 16.94], [-2.16, 9.09, 16.95], [2.33, 9.61, 17.19], [-0.33, 7.17, 17.29], [1.29, 2.13, 17.53], [4.27, 7.21, 17.88], [-0.46, 2.71, 17.88], [2.52, 7.78, 18.23], [4.14, 2.75, 18.48], [1.47, 0.31, 18.57], [5.96, 0.83, 18.82], [0.61, 8.18, 18.83], [4.4, 5.8, 19.11], [-1.44, 8.34, 19.41], [-0.18, 3.68, 19.46], [4.02, 0.88, 19.52], [4.51, 4.08, 20.2], [2.08, 1.28, 20.25], [0.53, 6.54, 20.31], [1.31, 9.08, 20.6], [-1.52, 6.7, 20.89], [2.56, 4.13, 20.9], [0.43, 4.65, 21.15], [4.39, 2.21, 21.24], [3.19, 7.09, 21.49], [2.36, 2.25, 21.84], [1.44, 7.67, 21.84], [0.61, 2.82, 22.18], [-0.58, 7.71, 22.43], [3.38, 5.27, 22.52], [1.25, 5.79, 22.77], [5.33, 3.22, 22.78], [2.5, 0.84, 23.07], [3.27, 3.38, 23.36], [1.72, 8.64, 23.42], [-0.7, 5.84, 23.47], [-0.21, 9.04, 24.15], [3.99, 6.24, 24.21], [5.25, 1.58, 24.26], [-0.6, 4.12, 24.56], [3.2, 1.74, 24.84], [-2.16, 9.09, 24.85], [2.33, 9.61, 25.1], [-0.33, 7.17, 25.19], [1.29, 2.13, 25.44], [4.27, 7.21, 25.79], [-0.46, 2.71, 25.79], [2.53, 7.8, 26.14], [4.14, 2.75, 26.4], [1.47, 0.31, 26.49], [5.97, 0.83, 26.73], [0.6, 8.18, 26.7], [4.42, 5.81, 27.04], [-1.44, 8.34, 27.33], [-0.18, 3.67, 27.36], [4.03, 0.87, 27.42], [4.54, 4.08, 28.11], [2.11, 1.26, 28.22], [0.55, 6.47, 28.11], [1.35, 9.08, 28.52], [-1.52, 6.71, 28.82], [2.54, 4.15, 28.77], [0.41, 4.6, 29.06], [4.38, 2.12, 29.17], [3.21, 7.1, 29.49], [2.41, 2.46, 29.63], [1.34, 7.49, 29.49], [0.61, 2.73, 30.08], [-0.39, 7.67, 30.32], [3.43, 5.25, 30.44], [1.32, 5.72, 30.66], [5.33, 3.17, 30.67], [3.24, 3.28, 31.44], [-0.6, 5.88, 31.36], [4.09, 6.39, 32.1], [-0.36, 4.02, 32.26], [-0.11, 5.27, 46.37], [1.48, 3.79, 45.87], [1.35, 1.27, 45.21], [-0.22, 2.79, 44.69], [1.53, 4.59, 43.7], [-0.04, 6.13, 43.08], [-0.17, 3.64, 42.45], [1.41, 2.09, 41.8], [-0.1, 5.27, 40.9], [1.48, 3.72, 40.26], [1.35, 1.24, 39.6], [-0.22, 2.79, 38.96], [1.53, 4.58, 38.07], [-0.03, 6.12, 37.4], [-0.16, 3.6, 36.83], [1.46, 2.08, 36.11], [-0.05, 5.07, 35.23], [1.73, 3.73, 34.61], [1.32, 1.35, 33.93], [-0.2, 3.01, 33.58], [6.27, 0.31, 46.37], [-1.58, 8.75, 45.87], [-1.71, 6.23, 45.21], [3.34, 7.75, 44.69], [-1.53, 9.55, 43.7], [-0.29, 1.17, 43.08], [3.39, 8.6, 42.45], [-1.66, 7.05, 41.8], [6.28, 0.31, 40.9], [-1.59, 8.68, 40.26], [-1.71, 6.2, 39.6], [3.34, 7.75, 38.96], [-1.53, 9.54, 38.06], [-0.27, 1.17, 37.42], [3.39, 8.63, 36.78], [-1.64, 7.12, 36.16], [6.3, 0.4, 35.23], [-1.85, 8.67, 34.48], [-1.44, 6.26, 34.07], [3.31, 7.24, 33.37], [3.2, 5.27, 46.37], [4.79, 3.79, 45.87], [4.66, 1.27, 45.21], [3.09, 2.79, 44.69], [4.84, 4.59, 43.7], [3.27, 6.13, 43.08], [3.15, 3.64, 42.45], [4.72, 2.09, 41.8], [3.21, 5.27, 40.9], [4.79, 3.72, 40.26], [4.66, 1.24, 39.6], [3.09, 2.79, 38.96], [4.83, 4.58, 38.05], [3.26, 6.14, 37.39], [3.14, 3.66, 36.81], [4.67, 2.07, 36.15], [3.2, 5.38, 35.14], [4.61, 3.74, 34.71], [4.78, 1.39, 33.92], [3.11, 2.7, 33.11], [2.96, 0.31, 46.37], [1.73, 8.75, 45.87], [1.6, 6.23, 45.21], [0.02, 7.75, 44.69], [1.78, 9.55, 43.7], [3.02, 1.17, 43.08], [0.08, 8.6, 42.45], [1.65, 7.05, 41.8], [2.97, 0.31, 40.9], [1.73, 8.68, 40.26], [1.6, 6.2, 39.6], [0.03, 7.75, 38.96], [1.78, 9.54, 38.06], [3.01, 1.13, 37.41], [0.08, 8.63, 36.74], [1.66, 7.14, 36.12], [2.99, 0.21, 34.96], [1.97, 8.73, 34.44], [1.37, 6.29, 33.99], [0.03, 8.0, 33.55]], "relaxed_positions_A": [[2.51, 0.91, 7.39], [1.62, 8.69, 7.66], [-0.18, 9.09, 8.27], [5.28, 1.69, 8.56], [3.21, 1.74, 8.98], [-2.18, 9.15, 9.03], [2.32, 9.61, 9.2], [-0.49, 7.22, 9.36], [1.32, 2.23, 9.65], [4.43, 7.4, 10.19], [-0.49, 2.44, 10.12], [2.55, 7.8, 10.24], [4.14, 2.78, 10.61], [1.52, 0.35, 10.63], [6.0, 0.8, 11.0], [0.63, 8.17, 10.87], [4.38, 5.82, 11.19], [-1.42, 8.4, 11.58], [-0.23, 3.73, 11.5], [3.98, 0.87, 11.61], [4.49, 4.09, 12.3], [2.09, 1.29, 12.35], [0.54, 6.53, 12.4], [1.3, 9.05, 12.67], [-1.51, 6.7, 13.01], [2.55, 4.13, 12.99], [0.43, 4.65, 13.23], [4.38, 2.22, 13.33], [3.19, 7.09, 13.58], [2.36, 2.25, 13.93], [1.44, 7.67, 13.93], [0.61, 2.82, 14.28], [-0.58, 7.71, 14.53], [3.38, 5.27, 14.62], [1.25, 5.79, 14.86], [5.33, 3.22, 14.88], [2.5, 0.84, 15.16], [3.27, 3.38, 15.46], [1.72, 8.64, 15.51], [-0.7, 5.84, 15.57], [-0.21, 9.04, 16.25], [3.99, 6.24, 16.3], [5.25, 1.58, 16.35], [-0.6, 4.12, 16.65], [3.2, 1.74, 16.94], [-2.16, 9.09, 16.95], [2.33, 9.61, 17.19], [-0.33, 7.17, 17.29], [1.29, 2.13, 17.53], [4.27, 7.21, 17.88], [-0.46, 2.71, 17.88], [2.52, 7.78, 18.23], [4.14, 2.75, 18.48], [1.47, 0.31, 18.57], [5.96, 0.83, 18.82], [0.61, 8.18, 18.83], [4.4, 5.8, 19.11], [-1.44, 8.34, 19.41], [-0.18, 3.68, 19.46], [4.02, 0.88, 19.52], [4.51, 4.08, 20.2], [2.08, 1.28, 20.25], [0.53, 6.54, 20.31], [1.31, 9.08, 20.6], [-1.52, 6.7, 20.89], [2.56, 4.13, 20.9], [0.43, 4.65, 21.15], [4.39, 2.21, 21.24], [3.19, 7.09, 21.49], [2.36, 2.25, 21.84], [1.44, 7.67, 21.84], [0.61, 2.82, 22.18], [-0.58, 7.71, 22.43], [3.38, 5.27, 22.52], [1.25, 5.79, 22.77], [5.33, 3.22, 22.78], [2.5, 0.84, 23.07], [3.27, 3.38, 23.36], [1.72, 8.64, 23.42], [-0.7, 5.84, 23.47], [-0.21, 9.04, 24.15], [3.99, 6.24, 24.21], [5.25, 1.58, 24.26], [-0.6, 4.12, 24.56], [3.2, 1.74, 24.84], [-2.16, 9.09, 24.85], [2.33, 9.61, 25.1], [-0.33, 7.17, 25.19], [1.29, 2.13, 25.44], [4.27, 7.21, 25.79], [-0.46, 2.71, 25.79], [2.52, 7.79, 26.13], [4.13, 2.75, 26.4], [1.47, 0.31, 26.49], [5.96, 0.82, 26.72], [0.6, 8.18, 26.71], [4.41, 5.8, 27.02], [-1.44, 8.34, 27.32], [-0.2, 3.66, 27.37], [4.02, 0.88, 27.43], [4.51, 4.08, 28.11], [2.1, 1.27, 28.2], [0.55, 6.49, 28.11], [1.34, 9.09, 28.51], [-1.54, 6.71, 28.81], [2.5, 4.15, 28.73], [0.39, 4.63, 29.07], [4.38, 2.14, 29.18], [3.17, 7.09, 29.4], [2.38, 2.45, 29.65], [1.34, 7.53, 29.5], [0.6, 2.8, 30.09], [-0.45, 7.7, 30.24], [3.39, 5.24, 30.42], [1.27, 5.76, 30.62], [5.32, 3.21, 30.69], [3.27, 3.29, 31.48], [-0.66, 5.93, 31.37], [3.98, 6.47, 32.01], [-0.4, 4.09, 32.27], [-0.07, 5.29, 46.44], [1.51, 3.81, 45.94], [1.39, 1.29, 45.28], [-0.19, 2.81, 44.76], [1.57, 4.61, 43.77], [-0.01, 6.15, 43.15], [-0.13, 3.65, 42.52], [1.44, 2.11, 41.87], [-0.06, 5.28, 40.97], [1.51, 3.74, 40.34], [1.39, 1.26, 39.67], [-0.19, 2.8, 39.04], [1.55, 4.57, 38.12], [0.02, 6.15, 37.49], [-0.17, 3.6, 36.91], [1.49, 2.1, 36.14], [0.04, 4.99, 35.27], [1.84, 3.72, 34.59], [1.34, 1.35, 33.96], [-0.15, 3.05, 33.58], [6.3, 0.33, 46.44], [-1.55, 8.77, 45.94], [-1.68, 6.25, 45.28], [3.37, 7.77, 44.76], [-1.5, 9.57, 43.77], [-0.26, 1.19, 43.15], [3.43, 8.61, 42.52], [-1.62, 7.07, 41.87], [6.31, 0.32, 40.97], [-1.55, 8.7, 40.34], [-1.68, 6.22, 39.67], [3.37, 7.76, 39.04], [-1.51, 9.56, 38.13], [-0.26, 1.18, 37.47], [3.42, 8.64, 36.84], [-1.61, 7.13, 36.26], [6.35, 0.39, 35.27], [-1.74, 8.67, 34.55], [-1.34, 6.27, 34.22], [3.43, 7.24, 33.4], [3.24, 5.29, 46.44], [4.82, 3.81, 45.94], [4.7, 1.29, 45.28], [3.12, 2.81, 44.76], [4.88, 4.61, 43.77], [3.3, 6.15, 43.15], [3.18, 3.65, 42.52], [4.75, 2.11, 41.87], [3.25, 5.28, 40.97], [4.82, 3.74, 40.34], [4.7, 1.26, 39.67], [3.12, 2.8, 39.04], [4.85, 4.61, 38.11], [3.26, 6.16, 37.45], [3.18, 3.65, 36.86], [4.68, 2.04, 36.16], [3.27, 5.38, 35.2], [4.64, 3.72, 34.73], [4.87, 1.37, 33.93], [3.17, 2.62, 33.12], [2.99, 0.33, 46.44], [1.76, 8.77, 45.94], [1.64, 6.25, 45.28], [0.06, 7.77, 44.76], [1.82, 9.57, 43.77], [3.05, 1.19, 43.15], [0.12, 8.61, 42.52], [1.69, 7.07, 41.87], [3.0, 0.32, 40.97], [1.76, 8.7, 40.34], [1.63, 6.22, 39.67], [0.06, 7.76, 39.04], [1.78, 9.56, 38.11], [3.03, 1.18, 37.5], [0.08, 8.68, 36.8], [1.67, 7.19, 36.16], [3.05, 0.16, 34.9], [2.06, 8.69, 34.42], [1.45, 6.27, 34.09], [0.09, 7.94, 33.44]], "largest_force_eV_per_A": 0.062}, "notes_on_the_results": {"warnings": ["TiNb₃O₆'s bare levels, and so the dipole, are those of its partly filled plane, and may be far from a real surface's. So may the line-up, where the crystals hardly bond.", "The Fermi level has reached r²SCAN's own conduction band, whose carriers hold it back, so the barriers are less sure. The edges are read just behind the relaxed atoms."]}, "run_times": ["structure search with the learned potential PET-MAD and D3 (200 atoms): 454 s on 16 vCPUs (AMD EPYC).", "r²SCAN+rVV10 potentials and edges of a bulk crystal in our DFT code (20 atoms): 7 s on 16 vCPUs (AMD EPYC).", "HSE06 band edges of a bulk crystal in our DFT code (20 atoms): 40 s on 60 vCPUs (AMD EPYC).", "r²SCAN+rVV10 relaxation of a slab in our DFT code, 3 runs (80 to 200 atoms): 162 to 1,853 s each on 16 vCPUs (AMD EPYC, Intel Xeon).", "r²SCAN+rVV10 single point of a slab in our DFT code (200 atoms): 771 s on 60 vCPUs (Intel Xeon).", "r²SCAN+rVV10 single point of a slab in our DFT code, 2 runs (80 to 120 atoms): 162 to 226 s each on 16 vCPUs (Intel Xeon)."]}